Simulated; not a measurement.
{"series": "V in conducting nitrides, between the sites", "what_changes": "the host", "about": "These values are gathered from the members' own records, and the series may have further members that aren't given here. A pair of members is compared in the methods that have both. The methods disagree on it if two put it in opposite orders, each by more than any stated margin, and it's otherwise too close to tell if one is within that margin. Signs are counted likewise. A percentage is null where the mean size is within the margin. Agreement between methods doesn't show that they're right.", "quantities": [{"quantity": "the solution energy from the guest's element, in eV", "methods_and_checks": ["Calculated in the DFT code at 0 K, at r²SCAN's structures, which began from a learned potential's search. The other methods are single points. These solution energies haven't been checked against measurements."], "members": [{"member": "TiN", "r²SCAN": 8.1, "PBEsol": 7.94, "RPBE": 7.6, "optB86b-vdW": 7.79}, {"member": "Ti₂AlN", "r²SCAN": 3.03, "PBEsol": 3.32, "RPBE": 3.1, "optB86b-vdW": 3.17}, {"member": "Ti₂N", "r²SCAN": 4.73, "PBEsol": 4.51, "RPBE": 4.65, "optB86b-vdW": 4.37}, {"member": "ordered TiAlN₂", "note": "In its lowest form the guest has taken a host atom's site, and pushed that atom out. A structure with a host atom further away lies about 0.1 eV lower, and isn't counted. Its own record lists a doubt.", "r²SCAN": 8.43, "PBEsol": 8.07, "RPBE": 7.77, "optB86b-vdW": 7.96}, {"member": "ordered Ti₂CN", "r²SCAN": 7.42, "PBEsol": 7.25, "RPBE": 6.99, "optB86b-vdW": 7.17}, {"member": "ZrN", "r²SCAN": 7.78, "PBEsol": 7.69, "RPBE": 7.5, "optB86b-vdW": 7.61}, {"member": "Nb₂N", "note": "In its lowest form the guest has taken a host atom's site, and pushed that atom out.", "r²SCAN": 5.65, "PBEsol": 5.74, "RPBE": 5.64, "optB86b-vdW": 5.56}, {"member": "Nb₄N₃", "r²SCAN": 5.18, "PBEsol": 5.01, "RPBE": 4.99, "optB86b-vdW": 4.93}, {"member": "orthorhombic MoN", "note": "Its own record lists a doubt.", "r²SCAN": 4.86, "PBEsol": 4.75, "RPBE": 4.6, "optB86b-vdW": 4.65}, {"member": "tetragonal Mo₂N", "note": "Its own record lists a doubt.", "r²SCAN": 4.42, "PBEsol": 4.84, "RPBE": 4.41, "optB86b-vdW": 4.54}, {"member": "HfN", "r²SCAN": 8.57, "PBEsol": 8.54, "RPBE": 8.19, "optB86b-vdW": 8.38}, {"member": "Ta₂N", "r²SCAN": 6.51, "PBEsol": 6.61, "RPBE": 6.3, "optB86b-vdW": 6.4}, {"member": "Ta₄N₅", "r²SCAN": -0.06, "PBEsol": 0.03, "RPBE": 0.54, "optB86b-vdW": 0.09}, {"member": "Ta₅N₆", "note": "Its own record lists a doubt.", "r²SCAN": 0.66, "PBEsol": 0.99, "RPBE": 1.37, "optB86b-vdW": 0.95}, {"member": "ordered Ta₄N₃", "note": "Its own record lists a doubt.", "r²SCAN": 6.24, "PBEsol": 6.04, "RPBE": 5.99, "optB86b-vdW": 5.94}, {"member": "ordered TiTaN₂", "r²SCAN": 5.98, "PBEsol": 6.72, "RPBE": 6.11, "optB86b-vdW": 6.38}, {"member": "ε-TaN", "note": "Its own record lists a doubt.", "r²SCAN": 7.76, "PBEsol": 7.62, "RPBE": 7.59, "optB86b-vdW": 7.43}, {"member": "θ-TaN", "r²SCAN": 9.63, "PBEsol": 9.43, "RPBE": 9.15, "optB86b-vdW": 9.28}, {"member": "NbO-type WN", "r²SCAN": -1.7, "PBEsol": -1.75, "RPBE": -1.26, "optB86b-vdW": -1.66}, {"member": "tetragonal W₂N", "note": "Its own record lists a doubt.", "r²SCAN": 6.15, "PBEsol": 5.85, "RPBE": 5.66, "optB86b-vdW": 5.73}], "agreement": {"margin": 0.05, "all methods": {"on_each_member's_sign": {"agree": 19, "disagree": 1}, "on_each_pair's_order": {"agree": 181, "disagree": 6, "too_close_to_tell": 3}}, "PBEsol against r²SCAN": {"on_each_member's_sign": {"agree": 19, "disagree": 0, "too_close_to_tell": 1}, "on_each_pair's_order": {"agree": 184, "disagree": 5, "too_close_to_tell": 1}, "mean_difference": -0.007, "mean_absolute_difference_as_percent_of_the_mean_size": 3.8, "mean_absolute_difference_in_changes_between_members_as_percent_of_their_mean_size": 8.8}, "RPBE against r²SCAN": {"on_each_member's_sign": {"agree": 19, "disagree": 1}, "on_each_pair's_order": {"agree": 184, "disagree": 2, "too_close_to_tell": 4}, "mean_difference": -0.123, "mean_absolute_difference_as_percent_of_the_mean_size": 5.6, "mean_absolute_difference_in_changes_between_members_as_percent_of_their_mean_size": 12.4}, "optB86b-vdW against r²SCAN": {"on_each_member's_sign": {"agree": 19, "disagree": 1}, "on_each_pair's_order": {"agree": 185, "disagree": 3, "too_close_to_tell": 2}, "mean_difference": -0.134, "mean_absolute_difference_as_percent_of_the_mean_size": 4.4, "mean_absolute_difference_in_changes_between_members_as_percent_of_their_mean_size": 8.4}}}, {"quantity": "the migration barrier as an interstitial, along the easiest direction, in eV", "methods_and_checks": ["Calculated in the DFT code at 0 K, at r²SCAN's structures, which began from a learned potential's search. The other methods are single points. Interstitials' barriers in compounds haven't been checked against measurements."], "members": [{"member": "TiN", "r²SCAN": 0.32, "PBEsol": 0.32, "RPBE": 0.32, "optB86b-vdW": 0.31}, {"member": "Ti₂AlN", "r²SCAN": 0.37, "PBEsol": 0.41, "RPBE": 0.37, "optB86b-vdW": 0.39}, {"member": "Ti₂N", "r²SCAN": 0.4, "PBEsol": 0.34, "RPBE": 0.31, "optB86b-vdW": 0.31}, {"member": "ordered TiAlN₂", "note": "In its lowest form the guest has taken a host atom's site, and pushed that atom out. A structure with a host atom further away lies about 0.1 eV lower, and isn't counted. Its own record lists a doubt.", "r²SCAN": 0.8, "PBEsol": 0.79, "RPBE": 0.66, "optB86b-vdW": 0.75}, {"member": "ordered Ti₂CN", "r²SCAN": 0.66, "PBEsol": 0.72, "RPBE": 0.64, "optB86b-vdW": 0.67}, {"member": "ZrN", "r²SCAN": 0.74, "PBEsol": 0.72, "RPBE": 0.68, "optB86b-vdW": 0.71}, {"member": "Nb₂N", "note": "In its lowest form the guest has taken a host atom's site, and pushed that atom out.", "r²SCAN": 0.49, "PBEsol": 0.41, "RPBE": 0.4, "optB86b-vdW": 0.41}, {"member": "Nb₄N₃", "r²SCAN": 2.54, "PBEsol": 2.81, "RPBE": 2.46, "optB86b-vdW": 2.67}, {"member": "orthorhombic MoN", "note": "Its own record lists a doubt.", "r²SCAN": 2.79, "PBEsol": 3.1, "RPBE": 2.72, "optB86b-vdW": 2.93}, {"member": "tetragonal Mo₂N", "note": "Its own record lists a doubt.", "r²SCAN": 0.3, "RPBE": 0.09, "optB86b-vdW": 0.03}, {"member": "HfN", "r²SCAN": 0.88, "PBEsol": 0.8, "RPBE": 0.86, "optB86b-vdW": 0.8}, {"member": "Ta₂N", "r²SCAN": 0.83, "PBEsol": 0.59, "RPBE": 0.81, "optB86b-vdW": 0.61}, {"member": "Ta₄N₅", "r²SCAN": 5.19, "PBEsol": 5.18, "RPBE": 4.7, "optB86b-vdW": 5.01}, {"member": "Ta₅N₆", "note": "Its own record lists a doubt.", "r²SCAN": 3.96, "PBEsol": 4.08, "RPBE": 3.54, "optB86b-vdW": 3.89}, {"member": "ordered Ta₄N₃", "note": "Its own record lists a doubt.", "r²SCAN": 2.59, "PBEsol": 2.83, "RPBE": 2.43, "optB86b-vdW": 2.66}, {"member": "ordered TiTaN₂", "r²SCAN": 1.02, "PBEsol": 0.75, "RPBE": 0.86, "optB86b-vdW": 0.81}, {"member": "ε-TaN", "note": "Its own record lists a doubt.", "r²SCAN": 1.34, "PBEsol": 1.26, "RPBE": 1.08, "optB86b-vdW": 1.25}, {"member": "θ-TaN", "r²SCAN": 2.92, "PBEsol": 2.81, "RPBE": 2.66, "optB86b-vdW": 2.79}, {"member": "NbO-type WN", "note": "Its own record lists a doubt.", "r²SCAN": 6.79, "PBEsol": 6.69, "RPBE": 6.25, "optB86b-vdW": 6.55}, {"member": "tetragonal W₂N", "note": "Its own record lists a doubt.", "r²SCAN": 0.18, "PBEsol": 0.27, "RPBE": 0.25, "optB86b-vdW": 0.24}]}]}